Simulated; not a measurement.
{"series": "Guests on sites of Mo at the top of the slip by 1/2[1 -1 1] on (1 1 0) in bcc Mo", "what_changes": "the guest", "about": "These values are gathered from the members' own records, and the series may have further members that aren't given here. A pair of members is compared in the methods that have both. The methods disagree on it if two put it in opposite orders, each by more than any stated margin, and it's otherwise too close to tell if one is within that margin. Signs are counted likewise. A percentage is null where the mean size is within the margin. Agreement between methods doesn't show that they're right.", "quantities": [{"quantity": "the segregation energy on the site nearest the fault's middle, in eV", "methods_and_checks": ["Each energy is against a site far from the fault, and is negative where the fault binds the guest. r²SCAN relaxed a member in our DFT code, with plane waves and PAW, and any other functional is a single point on that structure, scaled to its own volume but for HSE06 and TASK. These segregation energies haven't been checked against measurements."], "members": [{"member": "a vacancy of Mo", "r2SCAN": -0.801, "PBEsol": -0.672, "RPBE": -0.668}, {"member": "Li on a site of Mo", "r2SCAN": -0.499, "PBEsol": -0.394, "RPBE": -0.397}, {"member": "Be on a site of Mo", "r2SCAN": -0.583, "PBEsol": -0.508, "RPBE": -0.501}, {"member": "Mg on a site of Mo", "r2SCAN": -0.406, "PBEsol": -0.343, "RPBE": -0.344}, {"member": "Al on a site of Mo", "r2SCAN": -0.384, "PBEsol": -0.352, "RPBE": -0.345}, {"member": "Si on a site of Mo", "r2SCAN": -0.635, "PBEsol": -0.597, "RPBE": -0.591}, {"member": "P on a site of Mo", "note": "The two farthest sites differ by 0.028 eV, or 3% of the largest energy near the fault, so the reference is that uncertain.", "r2SCAN": -1.001, "PBEsol": -0.922, "RPBE": -0.914}, {"member": "S on a site of Mo", "note": "The two farthest sites differ by 0.028 eV, or 2% of the largest energy near the fault, so the reference is that uncertain.", "r2SCAN": -1.257, "PBEsol": -1.109, "RPBE": -1.085}, {"member": "Ca on a site of Mo", "r2SCAN": -0.768, "PBEsol": -0.625, "RPBE": -0.668}, {"member": "Sc on a site of Mo", "r2SCAN": -0.255, "PBEsol": -0.178, "RPBE": -0.203, "r2SCAN in VASP": -0.254}, {"member": "Ti on a site of Mo", "r2SCAN": 0.021, "PBEsol": 0.064, "RPBE": 0.044}, {"member": "V on a site of Mo", "r2SCAN": 0.063, "PBEsol": 0.083, "RPBE": 0.071}, {"member": "Cr on a site of Mo", "note": "The guest's moment differs by over 1 μB between sites, so their energies are of unlike magnetic states. In PBEsol the largest moments at the main sites are 0, 0 and 0 μB, unlike r²SCAN's, so its energies are of another magnetic state. In RPBE the largest moments at the main sites are 0, 1.19 and 0 μB, unlike r²SCAN's, so its energies are of another magnetic state.", "r2SCAN": -0.184, "PBEsol": -0.001, "RPBE": -0.02}, {"member": "Mn on a site of Mo", "note": "r²SCAN in VASP gave no result, as its run crashed, or ran out of time or memory. In PBEsol the largest moments at the main sites are 2.29, 2.46 and 2.11 μB, unlike r²SCAN's, so its energies are of another magnetic state.", "r2SCAN": -0.391, "PBEsol": -0.326, "RPBE": -0.334}, {"member": "Fe on a site of Mo", "r2SCAN": -0.393, "PBEsol": -0.394, "RPBE": -0.364}, {"member": "Ni on a site of Mo", "r2SCAN": -0.826, "PBEsol": -0.777, "RPBE": -0.736}, {"member": "Cu on a site of Mo", "r2SCAN": -0.738, "PBEsol": -0.678, "RPBE": -0.65}, {"member": "Zn on a site of Mo", "r2SCAN": -0.602, "PBEsol": -0.548, "RPBE": -0.527}, {"member": "Ga on a site of Mo", "r2SCAN": -0.596, "PBEsol": -0.555, "RPBE": -0.534}, {"member": "Ge on a site of Mo", "r2SCAN": -0.732, "PBEsol": -0.689, "RPBE": -0.669}, {"member": "As on a site of Mo", "note": "The two farthest sites differ by 0.027 eV, or 3% of the largest energy near the fault, so the reference is that uncertain.", "r2SCAN": -0.948, "PBEsol": -0.879, "RPBE": -0.861}, {"member": "Se on a site of Mo", "note": "The two farthest sites differ by 0.029 eV, or 3% of the largest energy near the fault, so the reference is that uncertain.", "r2SCAN": -1.155, "PBEsol": -1.026, "RPBE": -1.012}, {"member": "Y on a site of Mo", "r2SCAN": -0.761, "PBEsol": -0.646, "RPBE": -0.662}, {"member": "Zr on a site of Mo", "r2SCAN": -0.298, "PBEsol": -0.235, "RPBE": -0.241}, {"member": "Nb on a site of Mo", "r2SCAN": -0.032, "PBEsol": -0.005, "RPBE": -0.009}, {"member": "Ru on a site of Mo", "r2SCAN": -0.537, "PBEsol": -0.526, "RPBE": -0.51}, {"member": "Rh on a site of Mo", "r2SCAN": -0.814, "PBEsol": -0.783, "RPBE": -0.755}, {"member": "Pd on a site of Mo", "r2SCAN": -0.933, "PBEsol": -0.882, "RPBE": -0.855}, {"member": "Ag on a site of Mo", "r2SCAN": -0.884, "PBEsol": -0.822, "RPBE": -0.802}, {"member": "Cd on a site of Mo", "r2SCAN": -0.76, "PBEsol": -0.708, "RPBE": -0.692}, {"member": "In on a site of Mo", "r2SCAN": -0.687, "PBEsol": -0.658, "RPBE": -0.637}, {"member": "Sn on a site of Mo", "r2SCAN": -0.713, "PBEsol": -0.699, "RPBE": -0.673}, {"member": "Sb on a site of Mo", "note": "The two farthest sites differ by 0.027 eV, or 3% of the largest energy near the fault, so the reference is that uncertain.", "r2SCAN": -0.838, "PBEsol": -0.821, "RPBE": -0.796}, {"member": "Te on a site of Mo", "note": "The two farthest sites differ by 0.035 eV, or 3% of the largest energy near the fault, so the reference is that uncertain.", "r2SCAN": -1.034, "PBEsol": -0.99, "RPBE": -0.972}, {"member": "La on a site of Mo", "note": "The two farthest sites differ by 0.027 eV, or 2% of the largest energy near the fault, so the reference is that uncertain.", "r2SCAN": -1.323, "PBEsol": -1.144, "RPBE": -1.2}, {"member": "Hf on a site of Mo", "r2SCAN": -0.192, "PBEsol": -0.153, "RPBE": -0.168}, {"member": "Ta on a site of Mo", "r2SCAN": 0.018, "PBEsol": 0.028, "RPBE": 0.024}, {"member": "W on a site of Mo", "r2SCAN": 0.055, "PBEsol": 0.044, "RPBE": 0.047}, {"member": "Re on a site of Mo", "r2SCAN": -0.105, "PBEsol": -0.125, "RPBE": -0.117}, {"member": "Os on a site of Mo", "r2SCAN": -0.439, "PBEsol": -0.444, "RPBE": -0.43}, {"member": "Ir on a site of Mo", "r2SCAN": -0.78, "PBEsol": -0.766, "RPBE": -0.739}, {"member": "Pt on a site of Mo", "r2SCAN": -0.982, "PBEsol": -0.951, "RPBE": -0.915}, {"member": "Au on a site of Mo", "r2SCAN": -1.028, "PBEsol": -0.979, "RPBE": -0.946}, {"member": "Pb on a site of Mo", "r2SCAN": -0.973, "PBEsol": -0.939, "RPBE": -0.911}, {"member": "Bi on a site of Mo", "note": "The two farthest sites differ by 0.026 eV, or 2% of the largest energy near the fault, so the reference is that uncertain.", "r2SCAN": -1.084, "PBEsol": -1.049, "RPBE": -1.021}], "agreement": {"margin": 0.01, "all methods": {"on_each_member's_sign": {"agree": 43, "disagree": 0, "too_close_to_tell": 2}, "on_each_pair's_order": {"agree": 943, "disagree": 22, "too_close_to_tell": 25}}, "PBEsol against r2SCAN": {"on_each_member's_sign": {"agree": 43, "disagree": 0, "too_close_to_tell": 2}, "on_each_pair's_order": {"agree": 947, "disagree": 21, "too_close_to_tell": 22}, "mean_difference": 0.0559, "mean_absolute_difference_as_percent_of_the_mean_size": 9.1, "mean_absolute_difference_in_changes_between_members_as_percent_of_their_mean_size": 12.2}, "RPBE against r2SCAN": {"on_each_member's_sign": {"agree": 44, "disagree": 0, "too_close_to_tell": 1}, "on_each_pair's_order": {"agree": 951, "disagree": 8, "too_close_to_tell": 31}, "mean_difference": 0.0646, "mean_absolute_difference_as_percent_of_the_mean_size": 10.3, "mean_absolute_difference_in_changes_between_members_as_percent_of_their_mean_size": 10.9}}}, {"quantity": "the segregation energy on the next site, 3.4 Å from the fault's middle, in eV", "methods_and_checks": ["Each energy is against a site far from the fault, and is negative where the fault binds the guest. r²SCAN relaxed a member in our DFT code, with plane waves and PAW, and any other functional is a single point on that structure, scaled to its own volume but for HSE06 and TASK. These segregation energies haven't been checked against measurements."], "members": [{"member": "a vacancy of Mo", "r2SCAN": -0.085, "PBEsol": -0.022, "RPBE": -0.038}, {"member": "Li on a site of Mo", "r2SCAN": 0.019, "PBEsol": 0.065, "RPBE": 0.05}, {"member": "Be on a site of Mo", "r2SCAN": 0.04, "PBEsol": 0.077, "RPBE": 0.062}, {"member": "Mg on a site of Mo", "r2SCAN": 0.074, "PBEsol": 0.105, "RPBE": 0.092}, {"member": "Al on a site of Mo", "r2SCAN": 0.096, "PBEsol": 0.118, "RPBE": 0.106}, {"member": "Si on a site of Mo", "r2SCAN": 0.087, "PBEsol": 0.101, "RPBE": 0.092}, {"member": "P on a site of Mo", "note": "The two farthest sites differ by 0.028 eV, or 3% of the largest energy near the fault, so the reference is that uncertain.", "r2SCAN": 0.031, "PBEsol": 0.033, "RPBE": 0.029}, {"member": "S on a site of Mo", "note": "The two farthest sites differ by 0.028 eV, or 2% of the largest energy near the fault, so the reference is that uncertain.", "r2SCAN": -0.189, "PBEsol": -0.161, "RPBE": -0.188}, {"member": "Ca on a site of Mo", "r2SCAN": 0.035, "PBEsol": 0.073, "RPBE": 0.058}, {"member": "Sc on a site of Mo", "r2SCAN": 0.101, "PBEsol": 0.124, "RPBE": 0.113, "r2SCAN in VASP": 0.101}, {"member": "Ti on a site of Mo", "r2SCAN": 0.109, "PBEsol": 0.119, "RPBE": 0.111}, {"member": "V on a site of Mo", "r2SCAN": 0.064, "PBEsol": 0.069, "RPBE": 0.064}, {"member": "Cr on a site of Mo", "note": "The guest's moment differs by over 1 μB between sites, so their energies are of unlike magnetic states. In PBEsol the largest moments at the main sites are 0, 0 and 0 μB, unlike r²SCAN's, so its energies are of another magnetic state. In RPBE the largest moments at the main sites are 0, 1.19 and 0 μB, unlike r²SCAN's, so its energies are of another magnetic state.", "r2SCAN": -0.008, "PBEsol": -0.006, "RPBE": -0.007}, {"member": "Mn on a site of Mo", "note": "r²SCAN in VASP gave no result, as its run crashed, or ran out of time or memory. In PBEsol the largest moments at the main sites are 2.29, 2.46 and 2.11 μB, unlike r²SCAN's, so its energies are of another magnetic state.", "r2SCAN": 0.004, "PBEsol": -0.025, "RPBE": -0.007}, {"member": "Fe on a site of Mo", "r2SCAN": -0.012, "PBEsol": -0.032, "RPBE": -0.021}, {"member": "Ni on a site of Mo", "r2SCAN": -0.138, "PBEsol": -0.105, "RPBE": -0.107}, {"member": "Cu on a site of Mo", "r2SCAN": -0.067, "PBEsol": -0.028, "RPBE": -0.034}, {"member": "Zn on a site of Mo", "r2SCAN": 0.022, "PBEsol": 0.057, "RPBE": 0.048}, {"member": "Ga on a site of Mo", "r2SCAN": 0.065, "PBEsol": 0.091, "RPBE": 0.082}, {"member": "Ge on a site of Mo", "r2SCAN": 0.073, "PBEsol": 0.089, "RPBE": 0.083}, {"member": "As on a site of Mo", "note": "The two farthest sites differ by 0.027 eV, or 3% of the largest energy near the fault, so the reference is that uncertain.", "r2SCAN": 0.042, "PBEsol": 0.049, "RPBE": 0.046}, {"member": "Se on a site of Mo", "note": "The two farthest sites differ by 0.029 eV, or 3% of the largest energy near the fault, so the reference is that uncertain.", "r2SCAN": -0.054, "PBEsol": -0.042, "RPBE": -0.045}, {"member": "Y on a site of Mo", "r2SCAN": 0.029, "PBEsol": 0.056, "RPBE": 0.049}, {"member": "Zr on a site of Mo", "r2SCAN": 0.075, "PBEsol": 0.086, "RPBE": 0.083}, {"member": "Nb on a site of Mo", "r2SCAN": 0.06, "PBEsol": 0.063, "RPBE": 0.061}, {"member": "Ru on a site of Mo", "r2SCAN": -0.181, "PBEsol": -0.168, "RPBE": -0.163}, {"member": "Rh on a site of Mo", "r2SCAN": -0.231, "PBEsol": -0.208, "RPBE": -0.202}, {"member": "Pd on a site of Mo", "r2SCAN": -0.208, "PBEsol": -0.177, "RPBE": -0.173}, {"member": "Ag on a site of Mo", "r2SCAN": -0.114, "PBEsol": -0.079, "RPBE": -0.078}, {"member": "Cd on a site of Mo", "r2SCAN": -0.019, "PBEsol": 0.012, "RPBE": 0.008}, {"member": "In on a site of Mo", "r2SCAN": 0.035, "PBEsol": 0.057, "RPBE": 0.053}, {"member": "Sn on a site of Mo", "r2SCAN": 0.059, "PBEsol": 0.072, "RPBE": 0.069}, {"member": "Sb on a site of Mo", "note": "The two farthest sites differ by 0.027 eV, or 3% of the largest energy near the fault, so the reference is that uncertain.", "r2SCAN": 0.058, "PBEsol": 0.063, "RPBE": 0.062}, {"member": "Te on a site of Mo", "note": "The two farthest sites differ by 0.035 eV, or 3% of the largest energy near the fault, so the reference is that uncertain.", "r2SCAN": 0.022, "PBEsol": 0.02, "RPBE": 0.019}, {"member": "La on a site of Mo", "note": "The two farthest sites differ by 0.027 eV, or 2% of the largest energy near the fault, so the reference is that uncertain.", "r2SCAN": -0.143, "PBEsol": -0.126, "RPBE": -0.106}, {"member": "Hf on a site of Mo", "r2SCAN": 0.1, "PBEsol": 0.11, "RPBE": 0.104}, {"member": "Ta on a site of Mo", "r2SCAN": 0.085, "PBEsol": 0.086, "RPBE": 0.084}, {"member": "W on a site of Mo", "r2SCAN": 0.029, "PBEsol": 0.026, "RPBE": 0.026}, {"member": "Re on a site of Mo", "r2SCAN": -0.053, "PBEsol": -0.056, "RPBE": -0.053}, {"member": "Os on a site of Mo", "r2SCAN": -0.154, "PBEsol": -0.149, "RPBE": -0.144}, {"member": "Ir on a site of Mo", "r2SCAN": -0.237, "PBEsol": -0.222, "RPBE": -0.214}, {"member": "Pt on a site of Mo", "r2SCAN": -0.253, "PBEsol": -0.23, "RPBE": -0.221}, {"member": "Au on a site of Mo", "r2SCAN": -0.185, "PBEsol": -0.155, "RPBE": -0.149}, {"member": "Pb on a site of Mo", "r2SCAN": 0.014, "PBEsol": 0.031, "RPBE": 0.031}, {"member": "Bi on a site of Mo", "note": "The two farthest sites differ by 0.026 eV, or 2% of the largest energy near the fault, so the reference is that uncertain.", "r2SCAN": 0.017, "PBEsol": 0.026, "RPBE": 0.025}], "agreement": {"margin": 0.01, "all methods": {"on_each_member's_sign": {"agree": 42, "disagree": 1, "too_close_to_tell": 2}, "on_each_pair's_order": {"agree": 860, "disagree": 13, "too_close_to_tell": 117}}, "PBEsol against r2SCAN": {"on_each_member's_sign": {"agree": 42, "disagree": 1, "too_close_to_tell": 2}, "on_each_pair's_order": {"agree": 864, "disagree": 12, "too_close_to_tell": 114}, "mean_difference": 0.0172, "mean_absolute_difference_as_percent_of_the_mean_size": 23.5, "mean_absolute_difference_in_changes_between_members_as_percent_of_their_mean_size": 16.2}, "RPBE against r2SCAN": {"on_each_member's_sign": {"agree": 42, "disagree": 0, "too_close_to_tell": 3}, "on_each_pair's_order": {"agree": 880, "disagree": 7, "too_close_to_tell": 103}, "mean_difference": 0.0144, "mean_absolute_difference_as_percent_of_the_mean_size": 18.6, "mean_absolute_difference_in_changes_between_members_as_percent_of_their_mean_size": 14.0}}}]}